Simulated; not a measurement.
{"formula": "Ti3IrTe6", "space_group": "R-3", "property": "altermagnetism and spin splitting", "method": {"name": "r²SCAN", "program": "dft", "known_error": "Its classing of a given order agreed with a second analysis for all 137 antiferromagnets in our tests, so it is as sure as the calculated order and structure."}, "notes": ["In the calculated order, spins are parallel out to 3.85 Å, and opposed in all of the Ti2–Ti2 pairs at 6.29 Å and in all of the Ti1–Ti2 pairs at 6.38 Å. An element's sites are numbered as they come in the structure. The real crystal's pattern can be another.", "The values leave out spin–orbit coupling."], "caution": "The crystal's structure or ground state is in some doubt; see the notes after the results.", "values": {"is_altermagnet": false, "largest_spin_moment_within_a_sphere_μB": 0.56}, "structure": {"cell": {"a": 6.669, "c": 19.055}, "sites": [["Ir", "3a", 0, 0, 0], ["Ti", "3b", 0, 0, 0.5], ["Ti", "6c", 0, 0, 0.1651], ["Te", "18f", -0.0001, 0.3386, 0.0787]], "relaxed_in": "r²SCAN", "starting_structure": "a guess, made by putting other elements into a known structure and scaling its cell"}, "ground_state": {"method": "r²SCAN", "program": "dft", "energy_above_hull_meV_per_atom": 118, "magnetic_order": "antiferromagnetic"}, "notes_on_the_results": {"notes": ["It isn't an altermagnet, since a translation takes one spin's atoms to the other's, which makes the two spins' bands the same at every k-point. None of the orders that were searched is one.", "The remaining notes are on the crystal's structure and ground state.", "DFT often gives a metal weak moments that the real one lacks, so this one's may not be real."]}}